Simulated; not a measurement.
{"formula": "Fr2KInBr6", "space_group": "Fm-3m", "property": "effective masses", "method": {"name": "r²SCAN+rVV10 without spin–orbit coupling or phonons, as the bare bands' conductivity masses, averaged over each edge's carriers at 300 K", "program": "The DFT code and BoltzTraP2 26.3.1", "known_error": "In our tests against HSE06 with spin–orbit coupling, r²SCAN's mean masses were 8% off for the electrons of 12 semiconductors and 13% off for the holes of nine, which were mostly too light."}, "notes": ["The distance to the next band is the least at one k-point, among the states within 0.1 eV of the edge.", "Spin–orbit coupling on its heavy atoms can change the masses markedly.", "Spin–orbit coupling splits a degenerate valence top, and in our tests on nine cubic crystals made the holes' density-of-states mass 1.8 times lighter.", "The remaining notes are on the crystal's structure and ground state.", "Nearly all the compounds of Fr from which the hull is built are copies of like elements' compounds, so a missing competing phase is likelier than usual.", "The gap of a halide in r²SCAN+rVV10 is typically 25 to 35% too narrow, by our tests."], "values": {"electron_mass_mₑ": 0.45, "electron_density_of_states_mass_mₑ": 0.43, "effective_density_of_conduction_states_at_300_K_per_cm3": 7.1e+18, "conduction_bottom_at": "Γ", "distance_to_the_next_conduction_band_eV": 2.06, "hole_mass_mₑ": 2.3, "hole_density_of_states_mass_mₑ": 8.4, "effective_density_of_valence_states_at_300_K_per_cm3": 6.1e+20, "valence_top_at": "Γ", "distance_to_the_next_valence_band_eV": 0.0}, "structure": {"cell": {"a": 11.467}, "sites": [["Fr", "8c", 0.25, 0.25, 0.25], ["K", "4a", 0, 0, 0], ["In", "4b", 0.5, 0.5, 0.5], ["Br", "24e", 0.2672, 0, 0]], "relaxed_in": "r²SCAN+rVV10", "starting_structure": "a guess, made by putting other elements into another crystal's structure, with its cell estimated from like compounds, by learned potentials and a fit to DFT's volumes"}, "ground_state": {"method": "r²SCAN+rVV10", "program": "dft", "energy_above_hull_meV_per_atom": 8, "magnetic_order": "none"}, "notes_on_the_results": {"notes": ["Three bands meet at the valence top, to within 5 meV."]}, "run_times": {"this_property": ["r²SCAN+rVV10 single point with band energies, 2 runs (10 atoms, 3×3×3 k-mesh): 21 s (bands at 10 k-points) and 52 s (bands at 35 k-points) on 4 vCPUs (Intel Xeon).", "r²SCAN+rVV10 single point with band energies, 4 runs (10 atoms, 3×3×3 k-mesh): from 15 s (bands at 61 k-points) to 52 s (bands at 320 k-points) on 16 vCPUs (Intel Xeon), summing to 2.3 min.", "BoltzTraP2, band interpolation and Boltzmann transport (10 atoms, 7 bands, 223 irreducible k-points): 5 s on 4 vCPUs (AMD EPYC).", "Together these used 43 vCPU-minutes."]}}